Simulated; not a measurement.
{"material": "perovskite SrTiO₃ with 6 Sn for Ti in 8 formula units, with its cations in a quasi-random order, stress-free", "wanted": "its energy against competing phases", "series": ["perovskite SrTiO₃ with 6 M for Ti in 8 formula units, with its cations in a quasi-random order, stress-free: M changes", "perovskite SrTiO₃ with n times 1 Sn for Ti, with its cations in a quasi-random order, stress-free: the share changes", "perovskite ATiO₃ with 6 Sn for Ti in 8 formula units, with its cations in a quasi-random order, stress-free: A changes", "perovskite SrMO₃ with 6 Sn for M in 8 formula units, with its cations in a quasi-random order, stress-free: M changes"], "method": "Plane-wave PAW DFT in VASP 6.6.1 (a patched build, r10), at 0 K and without spin, in a neutral periodic cell, Sr₈Ti₂Sn₆O₂₄. It has a cutoff of 600 eV, mostly the GW potentials, a correction for Pulay stress, and 8 k-points, moved a quarter of a step off Γ. Its cations' order is the one in that cell whose pair correlations are nearest to a random alloy's. The learned potential PET-MAD searched for distortions from 34 shaken starts, and PBEsol relaxed its lowest 2 minima and went on from the lowest. As the cell repeats, its remaining Ti atoms form endless rows of sites under 4 Å apart. Each functional relaxed the atoms and the lattice itself, and went on downhill wherever a vibration at Γ was unstable, alone or with a strain, whose stiffness was taken from the learned potential. So only distortions with this cell's period were tried. Each other phase has its own search and relaxations, in a cell and on a k-mesh of its own. HSE06's energies are for the r²SCAN+rVV10 structures, as PBEsol's on a fine k-mesh plus the hybrid's change from it on a coarse one.", "definitions": "A formula unit is that of the undoped host, SrTiO₃, with its share of any added or missing atoms. Energies have no zero-point or thermal part, and no surfaces. A cell's framework is the bonds of the cations on Ti's sites, up to 1.3 times each one's mean length. The cell counts as its phase while it keeps most of the ideal framework's bonds, gains few others, and keeps roughly its shape, so it may be tilted, distorted, or rebuilt around a dopant. Coordinations are Hoppe's effective ones. Other compounds of these elements, which weren't tried, may lie lower.", "known_errors": ["These energies have no check against measurements for such oxides.", "In four cases, finer k-meshes moved these energies by up to 1.5 meV per formula unit (6% of that difference), and HSE06's by up to 4 meV (1% of that one).", "A doped cell is one arrangement, and not an average over them. So the arrangement, and the cell's shape, can decide the sign of a change, and of a trend with the share.", "The learned potential slightly favours polar forms. Of the first 135 cells that were searched again from another seed, two ended lower, by 1 and 4 meV per formula unit. "], "a_formula_unit_could_split_into": {"perovskite SrTiO₃": 0.25, "perovskite SrSnO₃": 0.75}, "its energy over the compounds into which it could split, in meV per formula unit": {"r²SCAN+rVV10": 25.7, "PBEsol": 30.3, "LDA": 32.1, "HSE06": 29.4, "methods_agree_on_the_sign": "yes"}, "each_phase_in_r²SCAN+rVV10": {"perovskite": {"space_group": "P2_1", "a_b_c_A": [4.006, 4.003, 4.003], "volume_per_formula_unit_A3": 64.2, "mean_bond_A_and_coordination": {"Sr": [2.703, 9.3], "Sn": [2.048, 6.0], "Ti": [1.954, 5.6]}, "framework's_bonds": {"ideal": 48, "lost": 0, "new": 0}, "largest_shift_from_an_ideal_site_A": 0.48, "HSE06_gap_eV": 4.32}, "perovskite SrTiO₃": {"space_group": "Cc", "a_b_c_A": [3.899, 3.899, 3.894], "volume_per_formula_unit_A3": 59.2, "mean_bond_A_and_coordination": {"Sr": [2.743, 11.7], "Ti": [1.949, 5.9]}, "framework's_bonds": {"ideal": 24, "lost": 0, "new": 0}, "largest_shift_from_an_ideal_site_A": 0.13, "HSE06_gap_eV": 3.49}, "perovskite SrSnO₃": {"space_group": "Pnma", "a_b_c_A": [4.039, 4.039, 4.034], "volume_per_formula_unit_A3": 65.81, "mean_bond_A_and_coordination": {"Sr": [2.672, 8.4], "Sn": [2.057, 6.0]}, "framework's_bonds": {"ideal": 24, "lost": 0, "new": 0}, "largest_shift_from_an_ideal_site_A": 0.4, "HSE06_gap_eV": 3.63}}, "run_times": ["a search with the learned potential PET-MAD, 3 runs (20 to 40 atoms): 63 to 179 s each on 16 vCPUs (AMD EPYC, Intel Xeon).", "PBEsol relaxation in VASP, 3 runs (40 atoms): 468 to 641 s each on 32 vCPUs (AMD EPYC).", "PBEsol forces on displaced atoms in VASP, 7 runs (40 atoms): 1,573 to 2,343 s each on 32 vCPUs (AMD EPYC, Intel Xeon).", "r²SCAN+rVV10 relaxation in VASP (40 atoms): 1,216 s on 32 vCPUs (AMD EPYC).", "PBEsol permittivity and Born charges by perturbation theory in VASP, 2 runs (40 atoms): 1,806 to 3,140 s each on 32 vCPUs (AMD EPYC).", "r²SCAN+rVV10 forces on displaced atoms in VASP, 9 runs (40 atoms): 837 to 1,572 s each on 32 vCPUs (AMD EPYC, Intel Xeon).", "r²SCAN+rVV10 relaxation under constant forces in VASP (40 atoms): 1,092 s on 32 vCPUs (AMD EPYC).", "r²SCAN+rVV10 levels on a fine mesh in VASP (40 atoms): 897 s on 32 vCPUs (AMD EPYC).", "PBEsol relaxation under constant forces in VASP (40 atoms): 273 s on 32 vCPUs (Intel Xeon).", "PBEsol levels on a fine mesh in VASP, 2 runs (40 atoms): 677 to 744 s each on 32 vCPUs (AMD EPYC).", "LDA relaxation in VASP (40 atoms): 497 s on 32 vCPUs (Intel Xeon).", "LDA forces on displaced atoms in VASP, 5 runs (40 atoms): 303 to 1,299 s each on 32 vCPUs (AMD EPYC, Intel Xeon).", "LDA permittivity and Born charges by perturbation theory in VASP (40 atoms): 6,794 s on 32 vCPUs (AMD EPYC).", "LDA relaxation under constant forces in VASP (40 atoms): 277 s on 32 vCPUs (AMD EPYC).", "LDA levels on a fine mesh in VASP (40 atoms): 645 s on 32 vCPUs (AMD EPYC).", "HSE06 single point in VASP, 3 runs (20 to 40 atoms): 371 to 1,250 s each on 32 vCPUs (AMD EPYC, Intel Xeon).", "dielectric-dependent hybrid single point in VASP (40 atoms): 1,092 s on 32 vCPUs (Intel Xeon).", "PBEsol relaxation in VASP, 4 runs (20 atoms): 125 to 316 s each on 16 vCPUs (AMD EPYC, Intel Xeon).", "PBEsol forces on displaced atoms in VASP, 4 runs (20 atoms): 845 to 1,289 s each on 16 vCPUs (AMD EPYC).", "r²SCAN+rVV10 relaxation in VASP, 3 runs (20 atoms): 293 to 1,237 s each on 16 vCPUs (AMD EPYC).", "PBEsol permittivity and Born charges by perturbation theory in VASP, 2 runs (20 atoms): 1,308 to 2,349 s each on 16 vCPUs (AMD EPYC).", "r²SCAN+rVV10 forces on displaced atoms in VASP, 6 runs (20 atoms): 593 to 982 s each on 16 vCPUs (AMD EPYC).", "LDA relaxation in VASP, 2 runs (20 atoms): 261 to 856 s each on 16 vCPUs (AMD EPYC).", "LDA forces on displaced atoms in VASP, 4 runs (20 atoms): 135 to 669 s each on 16 vCPUs (AMD EPYC).", "PBEsol levels on a fine mesh in VASP, 2 runs (20 atoms): 176 to 277 s each on 16 vCPUs (AMD EPYC)."]}